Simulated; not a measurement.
{"series": "Adsorption of the hydrogen halides on bare amorphous Al₂O₃", "what_changes": "the halogen", "about": "These values are gathered from the members' own records, and the series may have further members that aren't given here. A pair of members is compared in the methods that have both. The methods disagree on it if two put it in opposite orders, each by more than any stated margin, and it's otherwise too close to tell if one is within that margin. Signs are counted likewise. A percentage is null where the mean size is within the margin. Agreement between methods doesn't show that they're right.", "quantities": [{"quantity": "adsorption energy, in eV", "methods_and_checks": ["Plane-wave PAW DFT, with one adsorbate in a periodic slab's cell. A learned potential proposed the poses, r²SCAN+rVV10 relaxed the best, and the other functionals took its lowest structure, which they relaxed again on metals and left as it was elsewhere, so another form may be lower in them. Each value is for the lowest structure found in which the adsorbate stays whole, counted from the clean slab and the free adsorbate, and is negative for binding. A member that reacted in every start, or in effect in its lowest structure, is missing. Reactions weren't searched for and no barrier was calculated, so a member with no remark on a lower product may be only metastable too. Members can also differ in their cell, as each one's coverage shows, and unlike surfaces in their slab's thickness and in how fully they're ended."], "members": [{"member": "HF", "note": "0.9 per nm²; F bonded to the surface's Al at 2.06 Å, hydrogen-bonded, reaching below the outermost atoms; the search also met a lower product of a reaction, at -2.64 eV in r²SCAN+rVV10; its class is unchecked against measurements. ", "rev-vdW-DF2": -0.9, "RPBE-D3": -0.79, "HSE06-D3": -0.84, "ωB97M-V": -0.92}, {"member": "HCl", "note": "0.9 per nm²; Cl partly bonded to the surface's Al at 2.76 Å, hydrogen-bonded; the search also met a lower product of a reaction, at -2.39 eV in r²SCAN+rVV10; its class is unchecked against measurements. ", "r²SCAN+rVV10": -0.6, "rev-vdW-DF2": -0.52, "RPBE-D3": -0.49, "HSE06-D3": -0.6, "ωB97M-V": -0.6}, {"member": "HBr", "note": "0.9 per nm²; Br partly bonded to the surface's Al at 2.97 Å, hydrogen-bonded; the search also met a lower product of a reaction, at -2.39 eV in r²SCAN+rVV10; its class is unchecked against measurements. ", "r²SCAN+rVV10": -0.59, "rev-vdW-DF2": -0.51, "RPBE-D3": -0.52, "HSE06-D3": -0.63, "ωB97M-V": -0.59}]}]}